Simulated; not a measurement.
{"what": "One Ar atom of 25 eV hits Si₀.₅Ge₀.₅(100)-(2×1), with one Cl on each dimer atom, along the normal, as an ion from a plasma would", "aimed_at": "point 2 of an evenly scattered sequence", "series": "Other records change one of the energy, the projectile, the angle, the aim and the surface.", "method": "Born–Oppenheimer dynamics on r²SCAN forces from plane-wave PAW DFT in VASP, at a cutoff of 400 eV, with the PAW files Si_GW, Ge_d, H_GW, Cl_h and Ar_GW, the Γ point, Gaussian smearing of 0.08 eV and no dipole correction. Our script moved the atoms by velocity Verlet, with a varying time step. The slab was relaxed in r²SCAN, to forces of 0.04 eV/Å, and starts at rest, with no thermal or zero-point motion. The Ar arrives as a neutral atom with 25 eV far from the surface, and stands for an ion that has been neutralised on its way in. The atoms at the slab's back are on weak springs, with friction and a mass of at least 16 daltons, so that they take up the shock as a deep solid would. Atoms over 6.3 Å to the side of the first contact have a weaker friction, which takes up what would have spread sideways, unless the projectile has touched them or they're off their sites. Spin-polarised states are tried as atoms come loose. They're also tried every 70 steps while a bond is broken. If a trial's state is lower, and the atom or group that gains the moment is loose, that gets the difference back as motion, having been pulled back by too high a state. Otherwise the difference is lost. Whatever comes clear of the slab is taken out of the cell, and its energy is corrected for the rest of its way by calculating it and the slab apart. The run ends 60 fs after the last atom had 1 eV or was on its way out, or at a limit of time or steps. It goes on for up to 510 fs after the hardest collision while a halogen, or a projectile heavier than He, is driven in and most of the energy is potential, since it may then rebound. If a bond has changed, an atom other than H is over 2 Å from its place, or the slab has gained or lost an atom, it's then relaxed with its back held, which is a sudden quench.", "surface": "The slab was cut from the bulk crystal, with 7 atomic layers and an H-capped back. The lowest 2 layers and their H are held. The alloy is one random arrangement, with each layer half Ge and every dimer Si–Ge, whereas Ge gathers at a real face. For this impact it was repeated sideways, to 2 times the area. The cell is Ge₅₆Si₅₆Cl₁₆H₃₂, over 245 Å², and 11.2 Å thick. Here only 64 atoms count as its back, and the rest are free.", "known_errors": "This is one trajectory, and no yield or mean. The first collision changes smoothly with the aim and the energy, but what leaves and what damage stays can change wholly with a shift of a few tenths of an Å, as a real surface's vibrations would bring. The surface is undamaged, where one under a plasma is soon disordered. The electrons stay in their ground state, so an ion's neutralisation energy and any heating of the electrons are left out. Along the part of its path that lies no more than 1 Å outside the slab, Lindhard and Scharff's formula puts the projectile's loss to them at 2.5 eV (10% of its energy), which is only a rough guide for so slow an atom. The usual cells' sizes and frictions were tested with the learned potential NEP89 and a ZBL repulsion, on 780 impacts of Ar at 25 to 75 eV on 13 surfaces, against cells of about 800 to 1,500 atoms, which for the amorphous ones were wider but no deeper. The projectile's fate was the same in 97%, and the energy that it kept differed by a mean 0.4% of the impact's. Where either cell lost an atom off its top, both lost as many in about 70%. The counts of broken bonds differed by 28% of their mean. This sort of impact hasn't been checked against measurements.", "doubts": ["Some of these results are doubtful; see the notes after them."], "depths": "Depths count down from the host's top, which is the highest atom of its own elements in the slab at rest, outside any loose molecule, and are negative above that. Bonds are judged by distance.", "first_atoms_near_the_line_of_flight_in_r²SCAN": [{"atom": "Cl", "depth_Å": -1.9, "off_the_line_by_Å": 1.58, "bonded_to": "1 Si", "its_shortest_bond_Å": 2.05, "Bader_charge_e": -0.73}, {"atom": "Si", "depth_Å": 2.51, "off_the_line_by_Å": 1.82, "bonded_to": "2 Ge and 2 Si", "its_shortest_bond_Å": 2.38, "Bader_charge_e": 0.21}, {"atom": "Ge", "depth_Å": 3.99, "off_the_line_by_Å": 0.39, "bonded_to": "1 Ge and 3 Si", "its_shortest_bond_Å": 2.42, "Bader_charge_e": -0.27}, {"atom": "Si", "depth_Å": 5.43, "off_the_line_by_Å": 1.59, "bonded_to": "4 Ge", "its_shortest_bond_Å": 2.37, "Bader_charge_e": 0.43}], "outcome_in_r²SCAN": "The Ar is reflected, and keeps 3.44 eV (13.8% of its energy). Nothing else leaves within 586 fs. No bond is left broken or new.", "the_trajectory_in_r²SCAN": {"fs": 586, "steps": 223, "the_projectile's_greatest_depth_Å": 2.22, "its_closest_approaches_Å": {"Cl": 1.94, "Ge": 1.97, "Si": 2.02}, "what_came_clear": [{"what": "Ar", "through": "the top", "clear_after_fs": 355, "kinetic_energy_far_away_eV": 3.44, "degrees_from_the_normal": 29, "turned_by_degrees": 151, "cost_of_the_rest_of_its_way_when_taken_out_eV": 0.01}], "greatest_kinetic_energy_of_one_of_the_slab's_atoms_eV": {"Si": {"in_the_trajectory": 1.4, "from_a_head-on_collision_of_two_free_atoms": 24.24}, "Ge": {"in_the_trajectory": 2.26, "from_a_head-on_collision_of_two_free_atoms": 22.89}, "Cl": {"in_the_trajectory": 3.88, "from_a_head-on_collision_of_two_free_atoms": 24.91}}, "where_the_energy_is_at_the_end_eV": {"the_motion_of_all_that_left": 3.44, "the_motion_of_all_that_stayed": 7.4, "potential_energy": 7.47, "taken_up_by_friction": 7.22, "lost_by_the_total's_error": -0.54}, "some_steps": {"columns": ["fs", "the projectile's depth, Å", "its kinetic energy, eV", "its nearest atom, Å", "the slab's kinetic energy, eV", "the potential energy, eV"], "rows": [[1.2, -5.21, 25.02, "Cl 3.66", 0.0, -0.02], [7.1, -4.56, 24.97, "Cl 3.09", 0.0, 0.04], [13.0, -3.91, 24.37, "Cl 2.56", 0.01, 0.64], [19.1, -3.26, 21.72, "Cl 2.12", 0.15, 3.14], [24.4, -2.75, 17.83, "Cl 1.95", 1.01, 6.2], [25.8, -2.62, 16.92, "Cl 1.94", 1.46, 6.66], [33.3, -2.0, 14.24, "Cl 2.16", 4.41, 6.38], [41.2, -1.37, 13.77, "Cl 2.28", 7.45, 3.81], [85.5, 1.81, 4.78, "Si 2.04", 6.02, 14.3], [190.2, -0.38, 3.39, "Cl 2.79", 6.48, 14.44], [271.2, -2.58, 3.11, "Cl 2.69", 9.82, 10.57], [352.2, -5.26, 3.45, "Cl 4.06", 7.1, 11.52], [394.2, null, null, null, 8.19, 9.75], [562.2, null, null, null, 7.24, 8.1]]}}, "the_hardest_collision": {"about": "The step with the greatest force on the projectile, before anything had left. Its potential energy counts from the slab at rest and the projectile far away, and is a single point in each method on r²SCAN's structures. ", "fs": 24.4, "depth_Å": -2.75, "nearest_atom": "Cl", "distance_Å": 1.95, "r²SCAN_force_eV_per_Å": 12.3, "the_projectile's_kinetic_energy_eV": 17.83, "potential_energy_eV": {"r²SCAN": 6.2, "r²SCAN+rVV10": 6.08, "PBEsol": 5.57, "RPBE": 6.45}, "the_methods'_spread": "0.88 eV, which is 4% of the impact's energy"}, "starting_structure": {"about": "36 atoms at and beneath the first contact, relaxed in r²SCAN. All places are in Cartesian Å, with x and y from the aim, and z from the host's top. The line of flight crosses x = y = 0 at z = 4.03.", "cell": [[11.067, 11.067, 0.0], [-11.067, 11.067, 0.0], [0.0, 0.0, 25.2]], "r²SCAN_gap_on_these_k-points_eV": 1.31, "atoms": ["Cl 1.72 4.09 2.04", "Cl -3.80 -1.42 2.00", "Cl -3.83 3.93 2.00", "Cl 1.71 -1.51 1.97", "Cl -1.05 1.18 1.90", "Cl -0.99 -4.20 1.90", "Cl 4.50 1.31 1.85", "Si 4.00 -3.79 0.00", "Ge 1.21 4.57 -0.01", "Si -1.53 1.69 -0.02", "Si -0.51 -4.72 -0.02", "Ge -3.28 3.43 -0.04", "Ge -4.30 -0.94 -0.06", "Ge 2.27 -2.04 -0.06", "Si 5.00 0.79 -0.07", "Si -6.07 0.79 -0.07", "Ge 0.28 2.66 -1.21", "Ge -2.33 5.34 -1.21", "Ge -5.25 -2.86 -1.22", "Si 3.22 -0.19 -1.25", "Si -2.45 -0.05 -1.30", "Si 0.42 -2.97 -1.30", "Si -5.11 2.54 -1.32", "Si -1.01 -1.51 -2.51", "Ge 1.79 1.24 -2.53", "Si -3.78 1.24 -2.77", "Si 1.73 -4.28 -2.77", "Ge -1.01 4.02 -2.78", "Ge 4.51 -1.50 -2.78", "Si 3.17 2.65 -3.93", "Ge -2.39 -2.90 -3.93", "Ge 0.36 -0.15 -3.99", "Ge 3.11 -2.92 -4.16", "Ge -2.43 2.63 -4.16", "Si -1.00 1.23 -5.43", "Si 1.71 -1.52 -5.46"]}, "notes_on_the_results": {"doubts": ["The total energy rose by up to 0.55 eV (2% of the impact's energy)."]}, "run_times": ["r²SCAN relaxation in VASP (160 atoms): 1,441 s on 32 vCPUs (AMD EPYC).", "single points of a free atom or molecule in VASP, in several spin states (r²SCAN) (1 atoms): 32 s on 16 vCPUs (AMD EPYC).", "a leg of a r²SCAN trajectory in VASP, 5 runs (161 atoms): 943 to 7,449 s each on 32 vCPUs (AMD EPYC, Intel Xeon).", "single points in VASP (r²SCAN, r²SCAN+rVV10, PBEsol, RPBE), 2 runs (160 to 161 atoms): 435 to 778 s each on 32 vCPUs (AMD EPYC, Intel Xeon).", "single points of a free atom or molecule in VASP, in several spin states (r²SCAN, r²SCAN+rVV10, PBEsol, RPBE) (1 atoms): 54 s on 16 vCPUs (AMD EPYC).", "r²SCAN single point in VASP, with Bader's charges by critic2 (160 atoms): 455 s on 32 vCPUs (AMD EPYC)."]}